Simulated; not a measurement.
{"reaction": "Hf(CH3O)(MeCp)2(CH3) + Si(NH2)4 → Hf(MeCp)2(CH3)(NH2) + Si(NH2)3(OCH3)", "site": "Si(NH2)4 stands for an amino group. The surface is silicon nitride.", "what": "Exchange. It breaks Hf–O and Si–N, and makes Hf–N and Si–O.", "abbreviations": {"MeCp": "methylcyclopentadienyl, C6H7"}, "about": "In area-selective deposition, unwanted growth often starts at a few sites or flaws of the surface that should stay bare. This is one first reaction at such a site, of a precursor, a fragment of one, an inhibitor, a co-reactant or a by-product. The second reactant is a small molecule that stands for one site of a surface, and its other groups only cap the bonds that would go on into the solid. It's free in the gas, so it lacks the solid's stiffness, crowding and neighbouring sites, and a cap that bends round and binds can set a value or a trend. Each molecule is taken as a monomer, though some dimerise, as many of Al's do. The entropies and rates are those of two free molecules, so they don't give a chance of sticking to a surface. The reaction was listed by rule, so the same pair may react faster in another way, and its molecules may never have been made. A complex may be held by a cap, and needn't be the lowest. Formulas show which atoms were joined at the start, and no multiple bonds.", "method": {"program": "PySCF 2.15.1, in Gaussian basis sets with density fitting. Elements beyond Kr have scalar-relativistic core potentials, and lighter ones no relativity.", "search": "The learned potential OrbMol-v2 searched each molecule's shapes, conformers and spins. It sought the path from random guesses with the bonds half made, and by drawing the free molecules together, and followed each saddle down on both sides. Isomers of one complex are taken to interconvert freely.", "structures": "The lowest few forms of each molecule and the lowest path's saddles were relaxed in ωB97X-D3(BJ), in def2-TZVP with def2-SVP on C and H. So were that path's intermediates, and the reactants' complex and the deepest one where the potential binds them by over 34 kJ/mol, in one whole spin. That functional also gave the harmonic vibrations (by finite differences), the dipoles, the Mayer bond orders and the Hirshfeld charges, whose free atoms are spherical, spin-restricted Hartree–Fock ones.", "energies": "Single points on those structures in def2-TZVPD, with no counterpoise correction. ωB97M-V is the main method, and each molecule has the spin that is lowest in it. Open shells are unrestricted, and so is a singlet saddle, pair's complex or molecule with a partly filled d shell, where ωB97X-D3(BJ) finds that lower. Those states were tested for stability only in that functional, from which the others start. The d⁰ molecules of Cr, Ru and Os were tested too, unless a doubt says otherwise, but are taken as open shells only where all four functionals prefer that by 8 kJ/mol or more, since exact exchange favours it. Other singlet molecules are restricted and untested. r²SCAN has no exact exchange, and usually puts barriers too low. Spin–orbit coupling is left out, but for the levels of free O, OH and halogen atoms, which are from separate first-order PBE0 runs in our DFT code.", "thermal_terms": "Ideal gases at 1 bar, of rigid rotors with unscaled harmonic vibrations, each in one conformer. The entropy of modes under about 100 cm⁻¹ is damped by Grimme's formula. All the methods share these terms.", "rates": "Transition-state theory from the free reactants over each saddle, with Eckart's tunnelling. That is in series with their meeting, as hard spheres 5 Å across, and with the products' parting, by detailed balance with such a meeting (or for a single product, with its falling apart at kT/h). They're forward rates, in the limit of high pressure, with any complex in a steady state. An error of 10 kJ/mol changes one eightfold at 300 °C. The shared entropies' error can be tenfold too, and isn't in the spread."}, "known_errors": ["Against measurements on small molecules, ωB97M-V missed three of our five marks. Its reaction enthalpies are off by 7 kJ/mol on average (8%) in 27 cases with no transition metal, which passed, and by 20 (24%) in 14 with one, which missed. Its 16 rates of abstraction are off threefold on average, which passed. Its 12 other rates are off twentyfold, and their changes between like cases by 106%, which missed. The worst are its only two of transition metals: Ti(NMe2)4 with NH3 is ten million times too slow, for no known reason, and Fe(CO)4 with H2, which changes spin, 20,000 times too fast. Its 20 activation energies are off by 7 kJ/mol (42%), which missed. In that order CCSD(T), which lacks that Ti case, is off by 6%, 16%, elevenfold, eightfold and 21%. Four more cases have no calculated rate. Nearly all the rates are of silanes and germanes, and none is of Mo, W, Ru, Rh or Ir, nor of an exchange between centres, a silylation, an addition to an oxo or a transfer of O.", "In 47 random cases with a rate, most of them small, a separate search from other random starts gave one over ten times higher in 1 (2%), by 300,000 times, and over ten times lower in 2.", "DFT refines only the potential's lowest saddle for a stage, unless that fails. ", "No site's model was checked against a measurement on a surface. So a small difference between two sites may be chance."], "molecules": {"Hf(CH3O)(MeCp)2(CH3)": {"spin": "singlet", "reacting_bonds": ["Hf–O 1.95 Å, order 1.03"], "charges_e": ["Hf +0.56"], "dipole_D": 1.67, "symmetry_number": 1}, "Si(NH2)4": {"spin": "singlet", "reacting_bonds": ["Si–N 1.72 Å, order 1.18"], "charges_e": ["Si +0.46"], "dipole_D": 0.01, "symmetry_number": 4}, "Hf(MeCp)2(CH3)(NH2)": {"spin": "singlet", "reacting_bonds": ["Hf–N 2.06 Å, order 1.17"], "charges_e": ["Hf +0.53"], "dipole_D": 2.1, "symmetry_number": 1}, "Si(NH2)3(OCH3)": {"spin": "singlet", "reacting_bonds": ["Si–O 1.65 Å, order 1.14"], "charges_e": ["Si +0.49"], "dipole_D": 1.19, "symmetry_number": 1}}, "reaction_enthalpy_at_298_K_kJ_mol": {"ωB97M-V": 17.1, "PW6B95-D3(BJ)": 19.3, "PBE0-D3(BJ)": 18.2, "r²SCAN-D4": 18.2, "range": "2.2 kJ/mol, 12% of their mean size", "signs": "agree"}, "of_which_zero_point_kJ_mol": -1.3, "reaction_entropy_at_298_K_J_mol_K": 24.4, "ωB97M-V_reaction_free_energy_at_1_bar_kJ_mol": {"100 °C": 7.9, "200 °C": 5.3, "300 °C": 2.7, "400 °C": 0.0}, "paths": [{"whole_spin": "singlet", "tries": 284, "path": "The lowest found. A lower one may exist.", "stages": [{"saddle_between": "the reactants' complex and an intermediate with both the old and the new bonds, by descents on the potential, whose saddle is like this one", "imaginary_mode_cm-1": "91i", "enthalpy_over_the_free_reactants_at_298_K_kJ_mol": {"ωB97M-V": -3.0, "PW6B95-D3(BJ)": -6.5, "PBE0-D3(BJ)": 6.2, "r²SCAN-D4": 7.2, "range": "13.7 kJ/mol, of values near zero", "signs": "differ"}, "of_which_zero_point_kJ_mol": 13.4, "entropy_at_298_K_J_mol_K": -221.7, "parting": ["Hf–O 2.06 Å, order 0.69", "Si–N 1.78 Å, order 0.94"], "forming": ["Hf–N 2.56 Å, order 0.36", "Si–O 2.48 Å, order 0.11"], "charge_on_the_first_reactants_atoms_e": -0.05, "structure_Å": "Hf 0.00 0.00 0.00; C -0.32 -2.27 0.18; H 0.06 -2.71 1.12; H 0.17 -2.83 -0.64; H -1.39 -2.53 0.12; C 2.28 -1.93 -1.99; H 3.19 -1.84 -2.61; H 1.41 -1.85 -2.66; H 2.27 -2.93 -1.54; C 2.25 -0.86 -0.93; C 2.20 0.53 -1.16; H 2.14 0.99 -2.14; C 2.21 1.20 0.10; H 2.20 2.28 0.25; C 2.30 0.21 1.11; H 2.36 0.40 2.18; C 2.30 -1.05 0.48; H 2.34 -2.02 0.98; C -0.01 2.98 2.03; H 1.01 2.80 2.40; H -0.54 3.57 2.79; H 0.06 3.59 1.12; C -0.73 1.68 1.79; C -1.86 1.47 0.96; H -2.33 2.20 0.30; C -2.29 0.13 1.10; H -3.11 -0.35 0.57; C -1.44 -0.50 2.05; H -1.51 -1.53 2.39; C -0.49 0.45 2.47; H 0.29 0.28 3.21; C -1.64 -1.37 -2.39; H -2.54 -1.64 -1.81; H -1.03 -2.29 -2.47; H -1.97 -1.09 -3.41; O -0.93 -0.32 -1.80; N -0.23 2.15 -1.36; H -0.69 2.87 -0.82; H 0.69 2.52 -1.59; Si -1.13 1.91 -2.88; N -2.77 1.62 -2.46; H -3.49 1.93 -3.11; H -3.03 0.77 -1.99; N -1.32 3.41 -3.74; H -1.95 4.11 -3.40; H -0.53 3.83 -4.21; N -0.10 1.08 -3.97; H -0.19 1.27 -4.96; H 0.15 0.12 -3.79"}, {"saddle_between": "an intermediate with both the old and the new bonds and the products' complex, by descents on the potential, whose saddle is like this one", "imaginary_mode_cm-1": "125i", "enthalpy_over_the_free_reactants_at_298_K_kJ_mol": {"ωB97M-V": 32.2, "PW6B95-D3(BJ)": 31.1, "PBE0-D3(BJ)": 40.1, "r²SCAN-D4": 44.3, "range": "13.2 kJ/mol, 36% of their mean size", "signs": "agree"}, "of_which_zero_point_kJ_mol": 7.6, "entropy_at_298_K_J_mol_K": -208.3, "parting": ["Hf–O 2.96 Å, order 0.08", "Si–N 2.58 Å, order 0.20"], "forming": ["Hf–N 2.14 Å, order 0.94", "Si–O 1.68 Å, order 0.96"], "charge_on_the_first_reactants_atoms_e": 0.09, "structure_Å": "Hf 0.00 0.00 0.00; C 1.53 -1.29 1.10; H 2.33 -0.71 1.60; H 2.03 -1.99 0.42; H 1.05 -1.90 1.88; C 1.82 -1.73 -2.56; H 0.98 -2.14 -3.14; H 2.06 -2.43 -1.74; H 2.69 -1.70 -3.23; C 1.49 -0.36 -2.05; C 0.40 0.45 -2.45; H -0.38 0.13 -3.14; C 0.47 1.69 -1.77; H -0.21 2.52 -1.88; C 1.63 1.66 -0.95; H 1.98 2.46 -0.30; C 2.25 0.40 -1.11; H 3.16 0.06 -0.61; C -1.70 -1.45 2.80; H -2.52 -1.93 2.25; H -2.05 -1.30 3.84; H -0.85 -2.15 2.84; C -1.33 -0.14 2.18; C -0.17 0.64 2.45; H 0.64 0.35 3.13; C -0.23 1.83 1.70; H 0.51 2.63 1.70; C -1.43 1.80 0.94; H -1.79 2.57 0.26; C -2.11 0.59 1.25; H -3.05 0.25 0.81; C -2.82 1.44 -2.36; H -2.41 1.42 -3.39; H -2.42 2.33 -1.86; H -3.92 1.56 -2.44; O -2.46 0.30 -1.62; N -2.16 -1.97 -3.24; H -1.30 -2.44 -3.02; H -2.69 -2.50 -3.92; Si -3.10 -1.21 -2.01; N -4.55 -0.94 -2.95; H -4.47 -0.57 -3.89; H -5.36 -0.55 -2.50; N -3.84 -1.96 -0.64; H -4.71 -2.42 -0.84; H -3.29 -2.48 0.02; N -1.01 -1.78 -0.61; H -1.28 -2.35 0.19; H -0.41 -2.39 -1.16"}], "lowest_complexes_found": [{"what": "an intermediate with both the old and the new bonds", "enthalpy_over_the_free_reactants_at_298_K_kJ_mol": {"ωB97M-V": -15.0, "PW6B95-D3(BJ)": -20.2, "PBE0-D3(BJ)": -10.0, "r²SCAN-D4": -4.0, "range": "16.2 kJ/mol, 132% of their mean size", "signs": "agree"}, "entropy_at_298_K_J_mol_K": -228.4, "parting": ["Hf–O 2.23 Å, order 0.44", "Si–N 1.83 Å, order 0.84"], "forming": ["Hf–N 2.29 Å, order 0.62", "Si–O 1.93 Å, order 0.49"], "charge_on_the_first_reactants_atoms_e": 0.05}, {"what": "the products' complex", "enthalpy_over_the_free_reactants_at_298_K_kJ_mol": {"ωB97M-V": -18.0, "PW6B95-D3(BJ)": -14.4, "PBE0-D3(BJ)": -19.8, "r²SCAN-D4": -15.4, "range": "5.4 kJ/mol, 32% of their mean size", "signs": "agree"}, "entropy_at_298_K_J_mol_K": -170.8, "parting": ["Hf–O 4.99 Å, order 0.00", "Si–N 3.86 Å, order 0.00"], "forming": ["Hf–N 2.06 Å, order 1.11", "Si–O 1.65 Å, order 1.10"], "charge_on_the_first_reactants_atoms_e": 0.03}]}], "rates": {"°C": [100, 200, 300, 400], "log10_rate_constant_cm3_per_molecule_and_s": {"ωB97M-V": [-21.9, -20.8, -20.0, -19.5], "PW6B95-D3(BJ)": [-21.7, -20.7, -19.9, -19.4], "PBE0-D3(BJ)": [-23.0, -21.6, -20.8, -20.1], "r²SCAN-D4": [-23.6, -22.1, -21.1, -20.4], "range": [1.9, 1.4, 1.2, 1.0]}, "ωB97M-V_log10_chance_per_collision": [-12.3, -11.2, -10.5, -10.0], "ωB97M-V_limited_at_300_°C_by": "a saddle", "ωB97M-V_tunnelling_factor_at_the_highest_saddle": [1.0, 1.0, 1.0, 1.0]}, "run_times": ["search over shapes, conformers and spins, with the learned potential OrbMol-v2, 2 runs (34 to 36 atoms): 201 to 297 s each on 16 vCPUs (AMD EPYC, Intel Xeon).", "ωB97X-D3(BJ) relaxations and vibrations, and single points in four functionals, in PySCF, 2 runs (34 to 36 atoms): 4,817 to 8,254 s each on 16 vCPUs (AMD EPYC).", "search over shapes, conformers and spins, with the learned potential OrbMol-v2, 2 runs (13 to 15 atoms): 44 to 46 s each on 4 vCPUs (AMD EPYC).", "ωB97X-D3(BJ) relaxations and vibrations, and single points in four functionals, in PySCF, 2 runs (13 to 15 atoms): 249 to 573 s each on 8 vCPUs (AMD EPYC).", "search for a reaction's path, with the learned potential OrbMol-v2 (49 atoms): 4,809 s on 16 vCPUs (AMD EPYC).", "ωB97X-D3(BJ) saddle search and vibrations, and single points in four functionals, in PySCF, 2 runs (49 atoms): 14,380 to 14,428 s each on 32 vCPUs (AMD EPYC).", "ωB97X-D3(BJ) relaxation of a complex, its vibrations, and single points in four functionals, in PySCF, 2 runs (49 atoms): 17,760 to 17,810 s each on 32 vCPUs (AMD EPYC, Intel Xeon).", "search for a reaction's path, with the learned potential OrbMol-v2 (49 atoms): 4,490 s on 32 vCPUs (AMD EPYC)."]}